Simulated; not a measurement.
{"property": "local vibrational modes of a defect", "host": "α-quartz SiO₂", "formula": "SiO2", "defect": "C on a site of Si paired with an interstitial Cu", "symbol": "C_Si–Cu_i", "charge": "+2", "space_group_of_the_host": "P3_221", "series": ["Local modes of C on a site of Si paired with another defect, in α-quartz SiO₂", "Local modes of C_Si–Cu_i in α-quartz SiO₂, by charge", "Local modes of C_Si–Cu_i(+2) across hosts"], "method": "Every value is calculated by DFT, and not measured, in the plane-wave PAW program VASP 6.6.1, and is in the meta-GGA r²SCAN unless it's under another method's name. The cell has 72 sites, on the lattice of r²SCAN in our DFT code, with one mean-value k-point, a cutoff of 500 eV and the PAW files C_GW_new, Cu_GW, O_GW_new and Si. Its charge has a uniform background, and its forces no correction for that. Each run began with a rough one in PBEsol, from neutral atoms, whose mismatch in charge can set off a BRMIX warning there. The form and spin that it starts from were the lowest at this charge in HSE06, in a search of many sites, shapes and spins in our DFT code, on an earlier build, in which this charge is stable for some Fermi levels. That leaves out states whose carrier spreads into the host's bands. Such a search misses a lower form in about 4% of cases. r²SCAN relaxed that start, and moved the light atom (C#1) by ±0.02 Å along three axes. The other force constants began as the perfect supercell's in r²SCAN, with guessed springs for new bonds. Those that a local mode needs were then calculated, by further moves along it, until at least 95% of it lay along calculated moves. That analysis is by our own code. To compare methods, the screened hybrid HSE06 and the GGAs PBEsol and RPBE were each set to relax the defect in that cell, and to move it there along the highest of those modes, up to three (only the highest of a degenerate set), allowing for a small change in their shape. All keep that one lattice. Each method's own would change its values. There is no dispersion term, spin–orbit coupling, temperature or zero-point expansion of the lattice.", "lab_check": "For modes of heavier atoms, r²SCAN passed a check against 45 measured lines in semiconductors, with none in an oxide. It found no mode for one. Its harmonic values of the rest were 2.0% off on average and 9% at worst, and its changes between defects in one host were 8% off, with the right sign in 269 of the 270 that were over 3%. HSE06 was about 2% off, and PBEsol and RPBE 3 to 4% too low. Over both H and heavier atoms, 45 isotope shifts were 4.6% off. Most of the measured lines were read in abstracts, reviews and tables, and no mode in a gap of the host's bands was among them.", "known_error": "In 95 defects in oxides, nitrides and other crystals with wide gaps, a cell of about twice this size changed local modes by 0.5% on average and 2.6% at most, but for one that relaxed otherwise. A 2×2×2 k-mesh changed those of about 120 defects by 0.2% on average and 3% at most. Harder PAW files at 950 eV changed 115 defects' modes by 0.5% on average and 7% at most. Moving every atom changed three defects' by at most 0.2%. A mode near a band's edge can count as local in one cell and not in another, and one can be missed if it's weakly localised, above all in a gap, or if it lies mostly on a displaced neighbour. Under 1,000 cm⁻¹ HSE06's values, which come from its forces, are now and then rough. ", "definitions": "A local mode here lies outside the perfect crystal's phonon bands (over 1% above their top, or in a gap and 2.5% clear of them), and has at least 30% of its kinetic energy on the light atoms and their neighbours. The defect's other atoms may have modes of their own, which are given apart, and only where they were calculated and lie over 2% above the bands. The point group is that of the atoms within about 3 Å of the defect, to 0.05 Å. Modes that it makes degenerate are given as one, at their mean, since the cell's shape and its k-points can split them, and can lower the point group too. Wavenumbers are harmonic unless they're called anharmonic, and are for each element's commonest isotope. Whether a mode shows in infrared absorption or Raman scattering isn't calculated. A light atom's force constants and own wavenumbers are with every other atom held, along its three principal axes, and aren't lines of a spectrum. Its quartiles are those of the wavenumbers among which its kinetic energy along that axis is shared once all atoms move. Inside the host's bands these are rough, since they rest mostly on the perfect crystal's force constants, and are no sharp lines. A small v is a vacancy.", "structure_in_r²SCAN": {"shape": "One C lies 0.73 Å from a 4-fold site of Si, with 3 O at 1.27 to 1.30 Å. One Cu lies between the sites, with 4 O at 1.80 to 2.37 Å and 1 Si at 2.62 Å. Those two atoms are 3.32 Å apart.", "point_group": "C1", "atoms_Å": {"C#1": "0.000 0.000 0.000", "O#2": "0.400 -0.817 0.889", "O#3": "0.663 0.160 -1.088", "O#4": "-1.033 0.750 0.237", "Cu#5": "-2.954 -0.773 -1.293"}, "largest_force_left_eV/Å": 0.009}, "electrons_in_r²SCAN": {"net_spin_μB": 1, "moments_in_the_atoms'_spheres_μB": {"Cu#5": 0.63}, "least_gap_within_one_spin_at_the_k_point_eV": 1.52, "energies_of_other_net_spins_above_it_unrelaxed_eV": {"3 μB": 5.44}}, "top_of_the_host's_phonon_bands_in_r²SCAN": "1226 cm⁻¹, from the force constants of a perfect cell of 144 sites. Those lack the long-range field of the longest longitudinal optical waves, which may lie higher, or in a gap. Without that field a gap among the optical bands can also close, and a mode in it then isn't listed.", "local_modes": [{"r²SCAN_wavenumber_cm⁻¹": 1538, "degeneracy": 1, "lies": "25% above the host's phonon bands", "shares_of_its_kinetic_energy": {"C#1": 0.67, "O#2": 0.23, "O#3": 0.06}, "moves_for_a_longest_of_1": {"C#1": "-0.08 0.60 -0.79", "O#2": "0.15 -0.35 0.33", "O#3": "-0.12 -0.07 0.22", "O#4": "0.03 -0.05 0.03"}, "changes_of_bonds_with_those_moves": {"C#1–O#2": 1.47, "C#1–O#3": -0.96, "C#1–O#4": -0.31}, "direction_of_C#1's_move": "37° from the c axis", "isotopes_in_r²SCAN": [{"change": "¹³C in place of ¹²C at C#1", "wavenumber_cm⁻¹": 1499, "shift_cm⁻¹": -39.8}, {"change": "¹⁸O in place of ¹⁶O at O#2", "wavenumber_cm⁻¹": 1521, "shift_cm⁻¹": -17.7}], "by_method_cm⁻¹": {"r²SCAN": 1538, "HSE06": 1588, "PBEsol": 1516, "RPBE": 1490}, "methods'_range_as_%_of_their_mean": 6.4}, {"r²SCAN_wavenumber_cm⁻¹": 1451, "degeneracy": 1, "lies": "18% above the host's phonon bands", "shares_of_its_kinetic_energy": {"C#1": 0.66, "O#4": 0.12, "O#3": 0.12, "O#2": 0.03}, "moves_for_a_longest_of_1": {"C#1": "0.79 -0.43 -0.44", "O#2": "-0.09 0.15 -0.09", "O#3": "-0.20 -0.03 0.30", "O#4": "-0.28 0.22 0.11"}, "changes_of_bonds_with_those_moves": {"C#1–O#2": -0.4, "C#1–O#3": -1.09, "C#1–O#4": 1.33}, "direction_of_C#1's_move": "64° from the c axis", "isotopes_in_r²SCAN": [{"change": "¹³C in place of ¹²C at C#1", "wavenumber_cm⁻¹": 1414, "shift_cm⁻¹": -36.9}], "by_method_cm⁻¹": {"r²SCAN": 1451, "HSE06": 1496, "PBEsol": 1441, "RPBE": 1403}, "methods'_range_as_%_of_their_mean": 6.4}], "light_atoms_in_r²SCAN": [{"atom": "C#1", "neighbours_Å": {"O#2": 1.272, "O#3": 1.285, "O#4": 1.298}, "principal_axes": [{"axis": "-0.05 0.58 -0.81", "force_constant_eV/Å²": 76.7, "own_wavenumber_cm⁻¹": 1318, "quartiles_cm⁻¹": [800, 1540, 1540]}, {"axis": "0.79 -0.47 -0.39", "force_constant_eV/Å²": 67.9, "own_wavenumber_cm⁻¹": 1241, "quartiles_cm⁻¹": [790, 1450, 1450]}, {"axis": "-0.61 -0.66 -0.44", "force_constant_eV/Å²": 18.8, "own_wavenumber_cm⁻¹": 653, "quartiles_cm⁻¹": [490, 710, 750]}]}], "bonds_by_method_Å": {"mean from C#1 to O#2, O#3 and O#4": {"r²SCAN": 1.285, "HSE06": 1.279, "PBEsol": 1.29, "RPBE": 1.297}}, "host_crystal": {"primitive_cell_Å": ["4.9192 0.0000 0.0000", "-2.4596 4.2602 0.0000", "0.0000 0.0000 5.4160"], "supercell_matrices": {"72 sites": [[-1, -2, -1], [1, 2, -1], [2, 0, -1]]}}, "run_times": ["r²SCAN relaxation, force constants and local modes, in VASP, in the small cell (73 atoms): 2,302 s on 16 vCPUs (AMD EPYC).", "HSE06 relaxation and displacements, in VASP, in the small cell (73 atoms): 10,611 s on 32 vCPUs (AMD EPYC).", "PBEsol relaxation and displacements, in VASP, in the small cell (73 atoms): 873 s on 16 vCPUs (AMD EPYC).", "RPBE relaxation and displacements, in VASP, in the small cell (73 atoms): 1,697 s on 16 vCPUs (AMD EPYC).", "r²SCAN single point at another spin, in VASP, in the small cell (73 atoms): 168 s on 16 vCPUs (AMD EPYC)."]}